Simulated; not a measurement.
{"formula": "FrScS2", "space_group": "R-3m", "property": "band gap", "method": {"name": "HSE06, without phonons or spin–orbit coupling, but for the values that name the coupling", "program": "dft", "known_error": "In our tests on 150 semiconductors to which it gave 1 to 4 eV, HSE06 missed the measured gap by 0.3 eV on average, and was up to about 1 eV too narrow in ionic ones."}, "notes": ["The change that spin–orbit coupling makes to the gap is from HSE06 made self-consistent with it.", "In our tests on 16 gaps under 4 eV, HSE06 with the coupling was 0.2 eV narrower than measured on average, and it can be 1 eV narrower in an ionic crystal.", "Coordinates of k are in the reciprocal axes of the conventional cell.", "The remaining notes are on the crystal's structure and ground state.", "Nearly all the compounds of Fr from which the hull is built are copies of like elements' compounds, so a missing competing phase is likelier than usual."], "structure": {"cell": {"a": 3.881, "c": 24.186}, "sites": [["Fr", "3a", 0, 0, 0], ["Sc", "3b", 0, 0, 0.5], ["S", "6c", 0, 0, 0.2235]], "relaxed_in": "r²SCAN+rVV10", "starting_structure": "a guess, made by putting other elements into another crystal's structure, with its cell estimated from like compounds, by learned potentials and a fit to DFT's volumes"}, "values": {"band_gap_eV": 2.53, "gap_type": "indirect", "valence_top_at": "Γ", "conduction_bottom_at": "zone-boundary point k = (0, 0.5, 1)", "least_direct_gap_eV": 3.06, "least_direct_gap_at": "Γ", "band_gap_with_spin_orbit_eV": 2.44, "least_direct_gap_with_spin_orbit_eV": 2.98}, "ground_state": {"method": "r²SCAN+rVV10", "program": "dft", "energy_above_hull_meV_per_atom": 0, "band_gap_eV": 1.9, "band_gap_with_spin_orbit_eV": 1.83, "magnetic_order": "none"}, "run_times": {"this_property": ["HSE06 single point with band energies, 2 runs (4 atoms): 8 s (49 k-points, bands at 1 k-point) and 13 s (100 k-points, bands at 3 k-points) on 16 vCPUs (Intel Xeon).", "HSE06+SOC single point with band energies (4 atoms, 49 k-points, bands at 1 k-point): 4.0 min on 16 vCPUs (Intel Xeon).", "Together these used 69 vCPU-minutes."]}}